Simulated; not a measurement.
{"series": "Adsorption of the compounds MCl5 on amorphous SiO₂ with 4.1 Si–CH₃ per nm²", "what_changes": "the central atom M", "about": "These values are gathered from the members' own records, and the series may have further members that aren't given here. A pair of members is compared in the methods that have both. The methods disagree on it if two put it in opposite orders, each by more than any stated margin, and it's otherwise too close to tell if one is within that margin. Signs are counted likewise. A percentage is null where the mean size is within the margin. Agreement between methods doesn't show that they're right.", "quantities": [{"quantity": "adsorption energy, in eV", "methods_and_checks": ["Plane-wave PAW DFT, with one adsorbate in a periodic slab's cell. A learned potential proposed the poses, r²SCAN+rVV10 relaxed the best, and the other functionals took its lowest structure, which they relaxed again on metals and left as it was elsewhere, so another form may be lower in them. Each value is for the lowest structure found in which the adsorbate stays whole, counted from the clean slab and the free adsorbate, and is negative for binding. A member that reacted in every start, or in effect in its lowest structure, is missing. Reactions weren't searched for and no barrier was calculated, so a member with no remark on a lower product may be only metastable too. Members can also differ in their cell, as each one's coverage shows, and unlike surfaces in their slab's thickness and in how fully they're ended."], "members": [{"member": "MoCl5", "note": "0.7 per nm²; no bond to the surface; its class is unchecked against measurements", "r²SCAN+rVV10": -0.54, "rev-vdW-DF2": -0.48, "RPBE-D3": -0.61, "HSE06-D3": -0.71, "ωB97M-V": -0.61}, {"member": "TaCl5", "note": "0.7 per nm²; Ta bonded to the surface's O at 2.50 Å; its class is unchecked against measurements", "r²SCAN+rVV10": -0.55, "rev-vdW-DF2": -0.43, "RPBE-D3": -0.43, "HSE06-D3": -0.67, "ωB97M-V": -0.67}, {"member": "WCl5", "note": "0.7 per nm²; W bonded to the surface's O at 2.45 Å; its class is unchecked against measurements", "r²SCAN+rVV10": -0.58, "rev-vdW-DF2": -0.45, "RPBE-D3": -0.48, "HSE06-D3": -0.72, "ωB97M-V": -0.68}], "agreement": {"margin": 0.05, "all methods": {"on_each_member's_sign": {"agree": 3, "disagree": 0}, "on_each_pair's_order": {"agree": 0, "disagree": 2, "too_close_to_tell": 1}}, "rev-vdW-DF2 against r²SCAN+rVV10": {"on_each_member's_sign": {"agree": 3, "disagree": 0}, "on_each_pair's_order": {"agree": 0, "disagree": 0, "too_close_to_tell": 3}, "mean_difference": 0.103, "mean_absolute_difference_as_percent_of_the_mean_size": 18.6, "mean_absolute_difference_in_changes_between_members_as_percent_of_their_mean_size": null}, "RPBE-D3 against r²SCAN+rVV10": {"on_each_member's_sign": {"agree": 3, "disagree": 0}, "on_each_pair's_order": {"agree": 0, "disagree": 0, "too_close_to_tell": 3}, "mean_difference": 0.05, "mean_absolute_difference_as_percent_of_the_mean_size": 17.4, "mean_absolute_difference_in_changes_between_members_as_percent_of_their_mean_size": null}, "HSE06-D3 against r²SCAN+rVV10": {"on_each_member's_sign": {"agree": 3, "disagree": 0}, "on_each_pair's_order": {"agree": 0, "disagree": 0, "too_close_to_tell": 3}, "mean_difference": -0.143, "mean_absolute_difference_as_percent_of_the_mean_size": 25.7, "mean_absolute_difference_in_changes_between_members_as_percent_of_their_mean_size": null}, "ωB97M-V against r²SCAN+rVV10": {"on_each_member's_sign": {"agree": 3, "disagree": 0}, "on_each_pair's_order": {"agree": 0, "disagree": 0, "too_close_to_tell": 3}, "mean_difference": -0.0967, "mean_absolute_difference_as_percent_of_the_mean_size": 17.4, "mean_absolute_difference_in_changes_between_members_as_percent_of_their_mean_size": null}}}]}